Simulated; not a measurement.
{"formula": "SbAtBr2", "space_group": "C2/m", "property": "band gap", "method": {"name": "HSE06, without phonons or spin–orbit coupling, but for the values that name the coupling", "program": "dft", "known_error": "We have no test against measurement on compounds of Po or At, and in our tests on 56 of Tl, Pb or Bi, HSE06 without spin–orbit coupling missed the measured gap by 0.5 eV on average, and was usually too wide."}, "notes": ["The change that spin–orbit coupling makes to the gap is from HSE06 made self-consistent with it.", "In our tests on 16 gaps under 4 eV, HSE06 with the coupling was 0.2 eV narrower than measured on average, and it can be 1 eV narrower in an ionic crystal.", "Coordinates of k are in the reciprocal axes of the conventional cell.", "The remaining notes are on the crystal's structure and ground state.", "Nearly all the compounds of At from which the hull is built are copies of like elements' compounds, so a missing competing phase is likelier than usual.", "Spin–orbit coupling, left out unless a result names it, is strong in At. In our r²SCAN tests it raised four astatides' formation energies by 0.2 eV per At atom, lowered KAtF₄'s by as much, and narrowed the astatides' gaps by up to 0.9 eV."], "values": {"band_gap_eV": 2.2, "gap_type": "direct", "valence_top_at": "zone-boundary point k = (0, 0, 0.5)", "conduction_bottom_at": "zone-boundary point k = (0, 0, 0.5)", "least_direct_gap_eV": 2.2, "band_gap_with_spin_orbit_eV": 1.75, "gap_type_with_spin_orbit": "indirect", "least_direct_gap_with_spin_orbit_eV": 1.81}, "structure": {"cell": {"a": 6.977, "b": 12.913, "c": 6.861, "beta": 104.36}, "sites": [["Sb", "4g", 0, 0.1658, 0], ["At", "4i", 0.239, 0, 0.2817], ["Br", "8j", 0.2677, 0.1775, 0.7544]], "relaxed_in": "r²SCAN+rVV10", "starting_structure": "a guess, made by putting other elements into another crystal's structure, with its cell estimated from like compounds, by learned potentials and a fit to DFT's volumes"}, "ground_state": {"method": "r²SCAN+rVV10", "program": "dft", "energy_above_hull_meV_per_atom": 24, "band_gap_eV": 1.86, "band_gap_with_spin_orbit_eV": 1.47, "magnetic_order": "none"}, "run_times": {"this_property": ["HSE06 single point with band energies, 2 runs (8 atoms): 25 s (36 k-points, bands at 3 k-points) and 36 s (18 k-points, bands at 1 k-point) on 16 vCPUs.", "HSE06+SOC single point with band energies (8 atoms, 18 k-points, bands at 1 k-point): 4.5 min on 16 vCPUs (AMD EPYC).", "Together these used 89 vCPU-minutes."]}}